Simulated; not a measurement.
{"reaction": "Rh(Me-amd)(CO)2 + HBr → RhH(Me-amd)Br(CO)2", "what": "Oxidative addition in the gas: the metal inserts into the Br–H bond of HBr.", "abbreviations": {"Me-amd": "N,N'-dimethylacetamidinate, C4H9N2"}, "about": "One reaction of two uncharged molecules in the gas. The first is a precursor for atomic layer or chemical vapour deposition, a fragment of one or the product of its earlier exchanges, and the other a co-reactant, etchant, by-product or radical that it may meet. Such reactions run where doses overlap, and are only analogues of those on a surface. The reaction was listed by rule, so the same pair may react faster in another way, and its molecules may never have been made. Each is taken as a monomer, though some, such as BH3 and many of Al's, dimerise. Formulas show which atoms are joined, and no multiple bonds.", "method": {"program": "PySCF 2.15.1, in Gaussian basis sets with density fitting. Elements beyond Kr have scalar-relativistic core potentials, and lighter ones no relativity.", "search": "The learned potential OrbMol-v2 searched each molecule's shapes, conformers and spins. It sought the path from random guesses with the bonds half made, and by drawing the free molecules together, and followed each saddle down on both sides. Isomers of one complex are taken to interconvert freely.", "structures": "The lowest few forms of each molecule and the lowest path's saddles were relaxed in ωB97X-D3(BJ), in def2-TZVP with def2-SVP on C and H. So were that path's intermediates, and the reactants' complex and the deepest one where the potential binds them by over 34 kJ/mol, in one whole spin. That functional also gave the harmonic vibrations (by finite differences), the dipoles, the Mayer bond orders and the Hirshfeld charges, whose free atoms are spherical, spin-restricted Hartree–Fock ones.", "energies": "Single points on those structures in def2-TZVPD, with no counterpoise correction. ωB97M-V is the main method, and each molecule has the spin that is lowest in it. Open shells are unrestricted, and so is a singlet saddle, pair's complex or molecule with a partly filled d shell, where ωB97X-D3(BJ) finds that lower. Those states were tested for stability only in that functional, from which the others start. The d⁰ molecules of Cr, Ru and Os were tested too, unless a doubt says otherwise, but are taken as open shells only where all four functionals prefer that by 8 kJ/mol or more, since exact exchange favours it. Other singlet molecules are restricted and untested. r²SCAN has no exact exchange, and usually puts barriers too low. Spin–orbit coupling is left out, but for the levels of free O, OH and halogen atoms, which are from separate first-order PBE0 runs in our DFT code.", "thermal_terms": "Ideal gases at 1 bar, of rigid rotors with unscaled harmonic vibrations, each in one conformer. The entropy of modes under about 100 cm⁻¹ is damped by Grimme's formula. All the methods share these terms.", "rates": "Transition-state theory from the free reactants over each saddle, with Eckart's tunnelling. That is in series with their meeting, as hard spheres 5 Å across, and with the products' parting, by detailed balance with such a meeting (or for a single product, with its falling apart at kT/h). They're forward rates, in the limit of high pressure, with any complex in a steady state. An error of 10 kJ/mol changes one eightfold at 300 °C. The shared entropies' error can be tenfold too, and isn't in the spread."}, "known_errors": ["Against measurements on small molecules, ωB97M-V missed three of our five marks. Its reaction enthalpies are off by 7 kJ/mol on average (8%) in 27 cases with no transition metal, which passed, and by 20 (24%) in 14 with one, which missed. Its 16 rates of abstraction are off threefold on average, which passed. Its 12 other rates are off twentyfold, and their changes between like cases by 106%, which missed. The worst are its only two of transition metals: Ti(NMe2)4 with NH3 is ten million times too slow, for no known reason, and Fe(CO)4 with H2, which changes spin, 20,000 times too fast. Its 20 activation energies are off by 7 kJ/mol (42%), which missed. In that order CCSD(T), which lacks that Ti case, is off by 6%, 16%, elevenfold, eightfold and 21%. Four more cases have no calculated rate. Nearly all the rates are of silanes and germanes, and none is of Mo, W, Ru, Rh or Ir, nor of an exchange between centres, a silylation, an addition to an oxo or a transfer of O.", "In 47 random cases with a rate, most of them small, a separate search from other random starts gave one over ten times higher in 1 (2%), by 300,000 times, and over ten times lower in 2.", "DFT refines only the potential's lowest saddle for a stage, unless that fails. "], "molecules": {"Rh(Me-amd)(CO)2": {"spin": "singlet", "charges_e": ["Rh +0.22"], "dipole_D": 3.68, "symmetry_number": 1}, "HBr": {"spin": "singlet", "reacting_bonds": ["Br–H 1.42 Å, order 0.99"], "charges_e": ["Br -0.10"], "dipole_D": 0.95, "symmetry_number": 1}, "RhH(Me-amd)Br(CO)2": {"spin": "singlet", "reacting_bonds": ["Rh–Br 2.58 Å, order 0.80", "Rh–H 1.54 Å, order 0.85"], "charges_e": ["Rh +0.37"], "dipole_D": 3.9, "symmetry_number": 1}}, "the_parted_bond_in_the_product": "Br–H 4.12 Å, order 0.07", "reaction_enthalpy_at_298_K_kJ_mol": {"ωB97M-V": -48.0, "PW6B95-D3(BJ)": -36.8, "PBE0-D3(BJ)": -42.4, "r²SCAN-D4": -54.0, "range": "17.2 kJ/mol, 38% of their mean size", "signs": "agree"}, "of_which_zero_point_kJ_mol": 11.4, "reaction_entropy_at_298_K_J_mol_K": -159.9, "ωB97M-V_reaction_free_energy_at_1_bar_kJ_mol": {"100 °C": 11.8, "200 °C": 28.0, "300 °C": 44.1, "400 °C": 60.1}, "paths": [{"whole_spin": "singlet", "tries": 176, "path": "The lowest found. A lower one may exist.", "stages": [{"saddle_between": "the reactants' complex and the product, by descents on the potential, whose saddle is like this one", "imaginary_mode_cm-1": "459i", "enthalpy_over_the_free_reactants_at_298_K_kJ_mol": {"ωB97M-V": 37.5, "PW6B95-D3(BJ)": 37.5, "PBE0-D3(BJ)": 27.1, "r²SCAN-D4": 10.0, "range": "27.5 kJ/mol, 98% of their mean size", "signs": "agree"}, "of_which_zero_point_kJ_mol": 2.7, "entropy_at_298_K_J_mol_K": -151.9, "parting": ["Br–H 1.84 Å, order 0.34"], "forming": ["Rh–Br 2.70 Å, order 0.61", "Rh–H 1.59 Å, order 0.59"], "charge_on_the_first_reactants_atoms_e": 0.25, "structure_Å": "Rh 0.00 0.00 0.00; C 2.16 0.00 2.28; H 2.90 -0.53 1.66; H 2.72 0.68 2.95; H 1.63 -0.75 2.90; N 1.26 0.74 1.42; C 0.32 1.57 1.91; C 0.29 2.03 3.34; H 1.30 2.21 3.72; H -0.17 1.23 3.95; H -0.31 2.94 3.45; N -0.60 1.81 1.00; C -1.86 2.44 1.32; H -2.50 1.79 1.93; H -1.72 3.39 1.86; H -2.39 2.67 0.38; C -1.40 -0.36 -1.28; O -2.24 -0.57 -2.00; C 1.39 -0.41 -1.18; O 2.27 -0.64 -1.87; Br -1.27 -1.45 1.90; H -0.07 -1.51 0.50"}], "lowest_complexes_found": [{"what": "the reactants' complex", "enthalpy_over_the_free_reactants_at_298_K_kJ_mol": {"ωB97M-V": -29.9, "PW6B95-D3(BJ)": -32.0, "PBE0-D3(BJ)": -39.5, "r²SCAN-D4": -45.0, "range": "15.1 kJ/mol, 41% of their mean size", "signs": "agree"}, "entropy_at_298_K_J_mol_K": -140.4, "parting": ["Br–H 1.48 Å, order 0.81"], "forming": ["Rh–Br 3.48 Å, order 0.13", "Rh–H 2.03 Å, order 0.13"], "charge_on_the_first_reactants_atoms_e": 0.12}]}], "rates": {"°C": [100, 200, 300, 400], "log10_rate_constant_cm3_per_molecule_and_s": {"ωB97M-V": [-19.6, -18.3, -17.5, -16.9], "PW6B95-D3(BJ)": [-19.6, -18.3, -17.5, -16.9], "PBE0-D3(BJ)": [-18.1, -17.2, -16.5, -16.1], "r²SCAN-D4": [-15.7, -15.3, -15.0, -14.7], "range": [3.9, 3.0, 2.5, 2.2]}, "ωB97M-V_log10_chance_per_collision": [-10.0, -8.8, -8.0, -7.4], "ωB97M-V_limited_at_300_°C_by": "a saddle", "ωB97M-V_tunnelling_factor_at_the_highest_saddle": [1.1, 1.1, 1.1, 1.0]}, "doubts": ["A single product has to lose its energy in collisions, so at a reactor's low pressure the rate can be far lower, or the product may fall apart in another way.", "Some of these results are doubtful; see the notes after them."], "notes_on_the_results": {"doubts": ["The product's values are for its lowest isomer, whose new ligands are 177° apart. The path may end in a higher isomer that has them side by side, and no way between the two was sought."]}, "run_times": ["search over shapes, conformers and spins, with the learned potential OrbMol-v2, 3 runs (2 to 22 atoms): 14 to 158 s each on 4 vCPUs (AMD EPYC).", "ωB97X-D3(BJ) relaxations and vibrations, and single points in four functionals, in PySCF, 2 runs (20 to 22 atoms): 1,319 to 3,230 s each on 16 vCPUs (AMD EPYC).", "ωB97X-D3(BJ) relaxations and vibrations, and single points in four functionals, in PySCF (2 atoms): 10 s on 4 vCPUs (AMD EPYC).", "search for a reaction's path, with the learned potential OrbMol-v2, 2 runs (22 atoms): 425 to 882 s each on 16 vCPUs (AMD EPYC, Intel Xeon).", "ωB97X-D3(BJ) saddle search and vibrations, and single points in four functionals, in PySCF (22 atoms): 3,449 s on 16 vCPUs (AMD EPYC).", "ωB97X-D3(BJ) relaxation of a complex, its vibrations, and single points in four functionals, in PySCF (22 atoms): 2,818 s on 16 vCPUs (AMD EPYC)."]}